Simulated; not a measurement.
{"series": "Adsorption of NHx on GaN(0001), with H on three in four of the top Ga atoms", "what_changes": "the number of H", "about": "These values are gathered from the members' own records, and the series may have further members that aren't given here. A pair of members is compared in the methods that have both. The methods disagree on it if two put it in opposite orders, each by more than any stated margin, and it's otherwise too close to tell if one is within that margin. Signs are counted likewise. A percentage is null where the mean size is within the margin. Agreement between methods doesn't show that they're right.", "quantities": [{"quantity": "adsorption energy, in eV", "methods_and_checks": ["Plane-wave PAW DFT, with one adsorbate in a periodic slab's cell. A learned potential proposed the poses, r²SCAN+rVV10 relaxed the best, and the other functionals took its lowest structure, which they relaxed again on metals and left as it was elsewhere, so another form may be lower in them. Each value is for the lowest structure found in which the adsorbate stays whole, counted from the clean slab and the free adsorbate, and is negative for binding. A member that reacted in every start, or in effect in its lowest structure, is missing. Reactions weren't searched for and no barrier was calculated, so a member with no remark on a lower product may be only metastable too. Members can also differ in their cell, as each one's coverage shows, and unlike surfaces in their slab's thickness and in how fully they're ended."], "members": [{"member": "N", "note": "1.0 per nm²; N bonded to the surface's N at 1.41 Å, with 1 Ga–N bond of the slab opened; the search also met a lower product of a reaction, at -4.89 eV in r²SCAN+rVV10; its class is unchecked against measurements", "r²SCAN+rVV10": -1.43, "rev-vdW-DF2": -1.7, "RPBE-D3": -1.46, "HSE06-D3": -1.4, "ωB97M-V": -1.23}, {"member": "NH2", "note": "1.0 per nm²; N bonded to the surface's Ga at 1.98 Å; the search also met a lower product of a reaction, at -3.22 eV in r²SCAN+rVV10; its class is unchecked against measurements", "r²SCAN+rVV10": -1.78, "rev-vdW-DF2": -1.74, "RPBE-D3": -1.57, "HSE06-D3": -1.67, "ωB97M-V": -1.66}, {"member": "NH3", "note": "1.0 per nm²; N bonded to the surface's Ga at 2.04 Å; its class is unchecked against measurements", "r²SCAN+rVV10": -2.01, "rev-vdW-DF2": -1.78, "RPBE-D3": -1.73, "HSE06-D3": -2.01, "ωB97M-V": -2.02}], "agreement": {"margin": 0.05, "all methods": {"on_each_member's_sign": {"agree": 3, "disagree": 0}, "on_each_pair's_order": {"agree": 1, "disagree": 0, "too_close_to_tell": 2}}, "rev-vdW-DF2 against r²SCAN+rVV10": {"on_each_member's_sign": {"agree": 3, "disagree": 0}, "on_each_pair's_order": {"agree": 1, "disagree": 0, "too_close_to_tell": 2}, "mean_difference": 0.0, "mean_absolute_difference_as_percent_of_the_mean_size": 10.3, "mean_absolute_difference_in_changes_between_members_as_percent_of_their_mean_size": 86.2}, "RPBE-D3 against r²SCAN+rVV10": {"on_each_member's_sign": {"agree": 3, "disagree": 0}, "on_each_pair's_order": {"agree": 3, "disagree": 0}, "mean_difference": 0.153, "mean_absolute_difference_as_percent_of_the_mean_size": 10.0, "mean_absolute_difference_in_changes_between_members_as_percent_of_their_mean_size": 53.4}, "HSE06-D3 against r²SCAN+rVV10": {"on_each_member's_sign": {"agree": 3, "disagree": 0}, "on_each_pair's_order": {"agree": 3, "disagree": 0}, "mean_difference": 0.0467, "mean_absolute_difference_as_percent_of_the_mean_size": 2.7, "mean_absolute_difference_in_changes_between_members_as_percent_of_their_mean_size": 19.0}, "ωB97M-V against r²SCAN+rVV10": {"on_each_member's_sign": {"agree": 3, "disagree": 0}, "on_each_pair's_order": {"agree": 3, "disagree": 0}, "mean_difference": 0.103, "mean_absolute_difference_as_percent_of_the_mean_size": 6.3, "mean_absolute_difference_in_changes_between_members_as_percent_of_their_mean_size": 36.2}}}]}